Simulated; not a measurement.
{"formula": "Rb2RuTe3O12", "space_group": "R-3m", "property": "effective masses", "method": {"name": "r²SCAN without spin–orbit coupling or phonons, as the bare bands' conductivity masses, averaged over each edge's carriers at 300 K", "program": "The DFT code and BoltzTraP2 26.3.1"}, "notes": ["A carrier's mass is the harmonic mean over directions.", "The distance to the next band is the least at one k-point, among the states within 0.1 eV of the edge.", "Spin–orbit coupling on its heavy atoms can change the masses markedly.", "The moments are held in their order, which a real crystal may have lost at 300 K. Another order, even of nearly the same energy, can halve or double a heavy mass.", "The remaining notes are on the crystal's structure and ground state.", "The magnetic orders were compared without spin–orbit coupling, which is strong on Ru, and can change which is lowest.", "r²SCAN can choose the wrong magnetic order, or give one to a crystal that really has none."], "caution": "Some of these results are doubtful; see the notes after them.", "structure": {"cell": {"a": 7.234, "c": 17.207}, "sites": [["Rb", "6c", 0, 0, 0.373], ["Ru", "3a", 0, 0, 0], ["Te", "9d", 0.5, 0, 0.5], ["O", "18h", 0.1307, 0.8693, 0.1901], ["O", "18h", 0.1348, 0.8652, 0.9408]], "relaxed_in": "r²SCAN", "starting_structure": "a guess, made by putting other elements into another crystal's structure, and relaxing or resizing it with learned potentials"}, "values": {"electron_mass_mₑ": 4.9, "electron_masses_by_direction_mₑ": {"in the ab plane": 3.4, "along c": 36}, "electron_density_of_states_mass_mₑ": 7.4, "effective_density_of_conduction_states_at_300_K_per_cm3": 5e+20, "distance_to_the_next_conduction_band_of_its_spin_eV": 0.0, "hole_mass_mₑ": 8.0, "hole_masses_by_direction_mₑ": {"in the ab plane": 6.4, "along c": 17}, "hole_density_of_states_mass_mₑ": 10, "effective_density_of_valence_states_at_300_K_per_cm3": 8.4e+20, "distance_to_the_next_valence_band_of_its_spin_eV": 0.53}, "ground_state": {"method": "r²SCAN", "program": "dft", "energy_above_hull_meV_per_atom": 0, "magnetic_order": "antiferromagnetic"}, "notes_on_the_results": {"notes": ["The gap of these bands, 0.90 eV, is well under HSE06's, 2.25, so their edges may be other states than the real ones, or have other shapes.", "The magnetic cell is twice as large as the crystal's primitive cell. That folds the bands, so the next band can be the same one, brought from another wavevector.", "The remaining notes are on the crystal's structure and ground state.", "Without a U, the gap in r²SCAN of a compound with moments on an open d shell can be several times too narrow."], "on_the_method": {"known_error": "We have no test on magnets or on bands as narrow as its electrons' and holes', whose masses depend strongly on the functional, and whose real carriers often hop as small polarons."}}, "run_times": {"this_property": ["r²SCAN single point with band energies, 6 runs (36 atoms, 98 k-points, spin-polarised): from 16 s (bands at 1 k-point) to 6.0 min (bands at 320 k-points) on 16 vCPUs (Intel Xeon), summing to 13 min.", "BoltzTraP2, band interpolation and Boltzmann transport (36 atoms, 6 bands, 111 irreducible k-points): 3 s on 4 vCPUs (AMD EPYC).", "Together these used 3.5 vCPU-hours."]}}